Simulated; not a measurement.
{"material": "Pnma BiCuS₂(100) on Fm-3m SrF₂(111)", "family": "junctions of semiconductors and insulators", "design": {"substrate": "SrF2", "film": "BiCuS2", "fit": 1}, "method": "One abrupt interface between two stoichiometric slabs in vacuum, at 0 K, with the film strained to the substrate. Indices are on the axes of each space group's standard setting. Each crystal was relaxed beforehand in r²SCAN+rVV10 in VASP. The learned potential PET-MAD ranked its faces and endings, and with D3 chose the arrangement, and but for magnetic metals and some other magnets set the film's thinning and inner displacements and each slab's far face, which DFT holds as they are. r²SCAN+rVV10 in our DFT code (PAW, 480 eV, dipole correction) relaxed up to 6 Å on each side of the interface, and the same atoms of each slab alone, for up to three pairs of endings. The values are those of the pair with the highest work of separation less the cost of its two cuts, which is the potential's less what the bare slabs gain in DFT. Band edges are those of the unstrained bulk crystals in HSE06, plus any spin–orbit shift, lined up by the atoms' potentials in each slab's middle, and followed to the interface along any field there. The spin–orbit shifts of BiCuS₂ are HSE06's own, on that build. They're how far the whole zone's edges move, against the mean potential, when the coupling is turned on. The spin–orbit shifts of SrF₂ are from r²SCAN in VASP.", "check_against_measurements": {"summary": "The valence offsets were compared with published measurements on 103 pairs, whatever face was measured, and the conduction offsets on 40, many of them derived from measured gaps. They were 0.91 and 0.93 eV off (root mean square). Half of the valence offsets were within 0.38 eV, but 19 missed by over 1 eV, and the worst by 3.9 eV. Sorted afterwards, those with a face that is said to be made neutral by a partly filled plane, or with a warning of a field, did no better than predicting no change, and those with a gap of over 6 eV were about 1.2 eV off. The work and the dipole are unchecked. About a fifth of the library was added after this comparison: most of its magnets, ordered alloys and semimetals, every crystal of over 24 atoms, and those with Pr, Nd or a noble gas.", "properties": {"valence offset": {"bar": "missed, with a mean error in a change of 0.92 eV, against a bar of 0.35 and 1.76 for predicting no change", "least_change_taken_as_resolved": "0.95 eV"}, "conduction offset": {"bar": "missed, with a mean error in a change of 0.70 eV, against a bar of 0.35 and 1.42 for predicting no change", "least_change_taken_as_resolved": "0.95 eV"}}}, "known_limit": "Our DFT code often warns that a k-mesh, which is shifted off Γ, lacks the crystal's symmetry. For 107 bulk crystals with that warning, the HSE06 gaps were within 0.1 eV of VASP's. Its effect on the slabs is untested.", "warnings": ["Nothing tests how far the two crystals would react in time, or whether this interface could be grown. Other faces, endings or oxygen contents can give very different values."], "caution": "Some of these results are doubtful; see the notes after them.", "substrate": {"formula": "SrF2", "space_group": "Fm-3m", "lattice_lengths_A": [5.774, 5.774, 5.774], "face": "(111)", "cells_in_the_ending": 1, "outer_planes_before_relaxing": "F, Sr at 0.8 Å, F at 1.7 Å", "on_the_relaxed_bare_face": "each element's outermost atom lies at a depth of 0.0 Å for F and 0.8 Å for Sr", "hse06_gap_eV": 9.07, "r2scan_rvv10_gap_without_spin_orbit_coupling_eV": 7.5, "spin_orbit_coupling_included": true, "bare_ionisation_energy_eV": 9.4, "bare_electron_affinity_eV": 0.33}, "film": {"formula": "BiCuS2", "space_group": "Pnma", "lattice_lengths_A": [6.179, 3.892, 14.384], "face": "(100)", "cells_in_the_ending": 1, "outer_planes_before_relaxing": "S₂, Bi₂Cu₂ at 0.8 Å, S₂ at 1.5 Å", "on_the_relaxed_bare_face": "each element's outermost atom lies at a depth of 0.0 Å for S, 0.2 Å for Bi and 0.9 Å for Cu", "note": "The lattice lengths are the unstrained crystal's, and the bare levels the strained film's.", "hse06_gap_eV": 1.08, "r2scan_rvv10_gap_without_spin_orbit_coupling_eV": 0.73, "spin_orbit_coupling_included": true, "bare_ionisation_energy_eV": 5.04, "bare_electron_affinity_eV": 3.96}, "fit": "1 cell of BiCuS₂(100) on 4 of SrF₂(111), with [010] along [10-1], in 57.7 Å² and 136 atoms; the film is strained by +4.9% and −1.7% in the plane and −0.9% along its normal", "values": {"valence_offset_eV": 5.01, "conduction_offset_eV": -2.98, "work_of_separation_J_per_m2": 0.4, "shortest_distance_across_A": 2.61, "interface_dipole_eV": 0.65, "alignment": "straddling (type I), with the lower conduction edge in BiCuS₂ and the higher valence edge in BiCuS₂"}, "standard_errors": {}, "definitions": {"valence_offset_eV": "The film's valence edge less the substrate's.", "conduction_offset_eV": "The film's conduction edge less the substrate's.", "work_of_separation_J_per_m2": "The energy to part the interface into two relaxed slabs, with the film still strained.", "shortest_distance_across_A": "The shortest distance between an atom of the substrate and one of the film.", "interface_dipole_eV": "How far joining raises the film's levels against the substrate's, from where a common vacuum level puts them."}, "search": ["the learned potential PET-MAD, with D3's dispersion, relaxed 32 placings, and has a work of separation of 0.46 J/m² for this one", "SrF₂ ends, before relaxing and in one cell of its face, in F, Sr at 0.8 Å, F at 1.7 Å", "BiCuS₂ ends, before relaxing and in one cell of its face, in S₂, Bi₂Cu₂ at 0.8 Å, S₂ at 1.5 Å"], "other_endings": [], "bonding": "shortest distance across 2.61 Å (Bi–F, the film's atom first); contacts within 1.17 times their covalent radii and 0.7 Å of both atoms' shortest: S–Sr 3.5 per nm² at 3.14–3.16 Å", "structure": {"cell_A": [[4.083, 0.0, 0.0], [0.0, 14.143, 0.0], [0.0, 0.0, 57.6]], "symbols": "F Sr F F Sr F F Sr F F Sr F F Sr F F Sr F F Sr F F Sr F F Sr F F Sr F F Sr F F Sr F F Sr F F Sr F F Sr F F Sr F F Sr F F Sr F F Sr F F Sr F F Sr F F Sr F F Sr F F Sr F S S Bi Cu Cu Bi S S S S Bi Cu Cu Bi S S S S Bi Cu Cu Bi S S S S Bi Cu Cu Bi S S S S Bi Cu Cu Bi S S S S Bi Cu Cu Bi S S S S Bi Cu Cu Bi S S S S Bi Cu Cu Bi S S", "substrate_atoms": 72, "positions_from_the_learned_potential_A": [[0.0, 0.0, 7.0], [2.04, 1.18, 7.82], [0.0, 2.36, 8.66], [2.04, 1.18, 10.29], [4.08, 2.36, 11.13], [0.0, 0.0, 11.97], [0.0, 2.36, 13.64], [0.0, 0.0, 14.47], [2.04, 1.18, 15.3], [0.0, 0.0, 16.97], [2.04, 1.18, 17.8], [0.0, 2.36, 18.64], [2.04, 1.18, 20.3], [4.08, 2.34, 21.12], [4.07, 0.01, 21.98], [4.08, 2.37, 23.63], [4.06, 0.01, 24.48], [2.01, 1.29, 25.39], [2.05, 3.54, 7.0], [0.0, 4.71, 7.82], [2.05, 5.89, 8.66], [0.0, 4.72, 10.29], [2.04, 5.89, 11.13], [2.04, 3.54, 11.97], [2.04, 5.89, 13.64], [2.04, 3.54, 14.47], [0.0, 4.71, 15.3], [2.04, 3.54, 16.97], [0.0, 4.71, 17.8], [2.04, 5.89, 18.64], [0.0, 4.71, 20.3], [2.04, 5.88, 21.08], [2.04, 3.55, 21.99], [2.07, 5.91, 23.6], [2.05, 3.56, 24.43], [0.01, 4.72, 25.27], [0.0, 7.07, 7.0], [2.04, 8.25, 7.82], [0.0, 9.43, 8.66], [2.04, 8.25, 10.29], [4.08, 9.43, 11.13], [0.0, 7.07, 11.97], [0.0, 9.43, 13.64], [0.0, 7.07, 14.47], [2.04, 8.25, 15.3], [0.0, 7.07, 16.97], [2.04, 8.25, 17.8], [0.0, 9.43, 18.64], [2.04, 8.25, 20.3], [4.08, 9.44, 21.13], [0.01, 7.05, 21.96], [4.08, 9.33, 23.69], [0.03, 6.99, 24.38], [2.06, 8.09, 25.51], [2.05, 10.61, 7.0], [0.0, 11.79, 7.82], [2.05, 12.96, 8.66], [0.0, 11.79, 10.29], [2.04, 12.96, 11.13], [2.04, 10.61, 11.97], [2.04, 12.96, 13.64], [2.04, 10.61, 14.47], [0.0, 11.79, 15.3], [2.04, 10.61, 16.97], [0.0, 11.79, 17.8], [2.04, 12.96, 18.64], [0.0, 11.79, 20.3], [2.04, 12.98, 21.13], [2.04, 10.6, 22.01], [2.02, 13.05, 23.63], [2.01, 10.68, 24.46], [4.06, 11.78, 25.05], [1.78, 4.88, 50.6], [3.97, 8.32, 49.88], [3.82, 3.32, 49.88], [3.91, 13.91, 48.96], [1.42, 6.69, 49.41], [1.53, 10.28, 50.2], [1.86, 0.82, 49.02], [3.81, 11.69, 48.94], [1.83, 6.9, 47.23], [3.86, 3.79, 47.35], [3.87, 8.57, 46.78], [3.88, 11.81, 46.64], [1.82, 4.7, 46.6], [1.83, 1.5, 46.55], [1.84, 10.88, 45.95], [3.87, 14.0, 45.86], [1.83, 4.83, 44.33], [3.87, 7.95, 44.23], [3.87, 3.21, 43.66], [3.87, 14.08, 43.57], [1.83, 7.01, 43.55], [1.82, 10.28, 43.46], [1.83, 0.88, 42.89], [3.86, 11.9, 42.79], [1.83, 6.91, 41.27], [3.87, 3.79, 41.17], [3.86, 8.53, 40.6], [3.86, 11.8, 40.51], [1.82, 4.73, 40.49], [1.83, 1.46, 40.4], [1.83, 10.87, 39.82], [3.87, 13.98, 39.73], [1.83, 4.83, 38.21], [3.87, 7.95, 38.11], [3.87, 3.21, 37.54], [3.87, 14.08, 37.45], [1.83, 7.01, 37.43], [1.82, 10.28, 37.33], [1.83, 0.88, 36.77], [3.86, 11.9, 36.66], [1.83, 6.91, 35.14], [3.87, 3.79, 35.04], [3.86, 8.53, 34.47], [3.86, 11.8, 34.38], [1.82, 4.73, 34.36], [1.83, 1.46, 34.27], [1.83, 10.87, 33.7], [3.87, 13.98, 33.6], [1.84, 4.84, 32.06], [3.86, 7.97, 31.97], [3.87, 3.2, 31.34], [3.91, 14.11, 31.33], [1.84, 7.01, 31.3], [1.83, 10.29, 31.18], [1.86, 0.94, 30.64], [3.89, 11.93, 30.65], [1.47, 7.17, 29.01], [3.87, 3.9, 28.87], [3.11, 8.52, 27.65], [3.93, 11.63, 28.37], [1.86, 4.96, 28.93], [1.94, 1.33, 28.07], [1.9, 10.74, 27.67], [3.98, 13.85, 27.61]], "relaxed_positions_A": [[0.0, 0.0, 7.0], [2.04, 1.18, 7.82], [0.0, 2.36, 8.66], [2.04, 1.18, 10.29], [4.08, 2.36, 11.13], [0.0, 0.0, 11.97], [0.0, 2.36, 13.64], [0.0, 0.0, 14.47], [2.04, 1.18, 15.3], [0.0, 0.0, 16.97], [2.04, 1.18, 17.8], [0.0, 2.36, 18.64], [2.04, 1.18, 20.3], [4.08, 2.35, 21.14], [4.08, 0.01, 21.96], [4.08, 2.37, 23.62], [4.06, -0.0, 24.49], [2.01, 1.28, 25.35], [2.05, 3.54, 7.0], [0.0, 4.71, 7.82], [2.05, 5.89, 8.66], [0.0, 4.72, 10.29], [2.04, 5.89, 11.13], [2.04, 3.54, 11.97], [2.04, 5.89, 13.64], [2.04, 3.54, 14.47], [0.0, 4.71, 15.3], [2.04, 3.54, 16.97], [0.0, 4.71, 17.8], [2.04, 5.89, 18.64], [0.0, 4.71, 20.3], [2.05, 5.89, 21.1], [2.04, 3.54, 21.97], [2.07, 5.9, 23.59], [2.05, 3.56, 24.44], [0.01, 4.71, 25.24], [0.0, 7.07, 7.0], [2.04, 8.25, 7.82], [0.0, 9.43, 8.66], [2.04, 8.25, 10.29], [4.08, 9.43, 11.13], [0.0, 7.07, 11.97], [0.0, 9.43, 13.64], [0.0, 7.07, 14.47], [2.04, 8.25, 15.3], [0.0, 7.07, 16.97], [2.04, 8.25, 17.8], [0.0, 9.43, 18.64], [2.04, 8.25, 20.3], [4.08, 9.43, 21.14], [0.01, 7.05, 21.95], [4.08, 9.33, 23.64], [0.03, 7.01, 24.4], [2.07, 8.12, 25.42], [2.05, 10.61, 7.0], [0.0, 11.79, 7.82], [2.05, 12.96, 8.66], [0.0, 11.79, 10.29], [2.04, 12.96, 11.13], [2.04, 10.61, 11.97], [2.04, 12.96, 13.64], [2.04, 10.61, 14.47], [0.0, 11.79, 15.3], [2.04, 10.61, 16.97], [0.0, 11.79, 17.8], [2.04, 12.96, 18.64], [0.0, 11.79, 20.3], [2.04, 12.97, 21.15], [2.04, 10.6, 21.98], [2.02, 13.05, 23.61], [2.02, 10.65, 24.46], [4.06, 11.77, 25.0], [1.78, 4.87, 50.64], [3.97, 8.32, 49.92], [3.82, 3.32, 49.92], [3.91, 13.91, 49.0], [1.42, 6.68, 49.45], [1.53, 10.27, 50.24], [1.86, 0.82, 49.06], [3.81, 11.69, 48.98], [1.83, 6.89, 47.27], [3.87, 3.78, 47.39], [3.87, 8.57, 46.82], [3.88, 11.81, 46.69], [1.82, 4.7, 46.64], [1.84, 1.5, 46.59], [1.84, 10.88, 45.99], [3.87, 13.99, 45.91], [1.83, 4.83, 44.37], [3.87, 7.94, 44.27], [3.87, 3.2, 43.7], [3.87, 14.08, 43.61], [1.83, 7.0, 43.59], [1.82, 10.28, 43.5], [1.83, 0.87, 42.93], [3.87, 11.9, 42.83], [1.83, 6.91, 41.31], [3.87, 3.79, 41.21], [3.87, 8.53, 40.64], [3.87, 11.79, 40.55], [1.82, 4.73, 40.53], [1.83, 1.46, 40.44], [1.83, 10.86, 39.86], [3.87, 13.98, 39.77], [1.83, 4.83, 38.25], [3.87, 7.94, 38.15], [3.87, 3.2, 37.58], [3.87, 14.08, 37.49], [1.83, 7.0, 37.47], [1.82, 10.28, 37.37], [1.83, 0.87, 36.81], [3.87, 11.9, 36.7], [1.83, 6.91, 35.18], [3.87, 3.79, 35.08], [3.87, 8.53, 34.51], [3.87, 11.79, 34.42], [1.82, 4.73, 34.4], [1.83, 1.46, 34.32], [1.83, 10.86, 33.74], [3.87, 13.98, 33.64], [1.83, 4.84, 32.11], [3.86, 7.99, 32.0], [3.87, 3.21, 31.36], [3.91, 14.12, 31.38], [1.83, 7.0, 31.34], [1.81, 10.29, 31.24], [1.86, 0.95, 30.66], [3.87, 11.93, 30.68], [1.53, 7.26, 29.06], [3.87, 3.97, 28.89], [3.2, 8.62, 27.71], [3.93, 11.57, 28.41], [1.85, 5.04, 28.96], [1.94, 1.33, 28.1], [1.89, 10.8, 27.61], [3.98, 13.84, 27.61]], "largest_force_eV_per_A": 0.05}, "notes_on_the_results": {"warnings": ["Alone, the slab of BiCuS₂ has states deep in its gap, as a face that isn't fully reconstructed does. Its bare levels, the dipole and the work may therefore be far from a real surface's, and so may the line-up where the crystals hardly bond.", "The comparison with measurements had no search of the whole zone, and took every spin–orbit shift from r²SCAN, so it doesn't test how the edges of BiCuS₂ are found here."]}, "run_times": ["structure search with the learned potential PET-MAD and D3 (136 atoms): 268 s on 16 vCPUs (AMD EPYC).", "r²SCAN+rVV10 potentials and edges of a bulk crystal in our DFT code, 2 runs (3 to 16 atoms): 8 to 9 s each on 16 vCPUs (AMD EPYC, Intel Xeon).", "HSE06 band edges of a bulk crystal in our DFT code (3 atoms): 9 s on 16 vCPUs (Intel Xeon).", "HSE06 band edges of a bulk crystal in our DFT code (16 atoms): 8 s on 60 vCPUs (AMD EPYC).", "r²SCAN+rVV10 relaxation of a slab in our DFT code, 3 runs (64 to 136 atoms): 54 to 736 s each on 16 vCPUs (Intel Xeon).", "r²SCAN+rVV10 single point of a slab in our DFT code, 3 runs (64 to 136 atoms): 55 to 545 s each on 16 vCPUs (Intel Xeon).", "HSE06 band edges of SrF₂, at listed points and over the zone, in our DFT code (3 atoms): 7 s on 16 vCPUs (AMD EPYC).", "HSE06 band edges of BiCuS₂, at listed points and over the zone, in our DFT code (16 atoms): 25 s on 16 vCPUs (AMD EPYC).", "HSE06 band edges of BiCuS₂ over the zone, without and with spin–orbit coupling, each started from r²SCAN, in our DFT code (16 atoms): 782 s on 16 vCPUs (Intel Xeon)."]}